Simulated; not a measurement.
{"formula": "Cs2LiEuI6", "space_group": "Fm-3m", "property": "plasma frequency and Fermi velocity", "method": {"name": "r²SCAN+rVV10", "program": "The DFT code and BoltzTraP2 26.3.1", "known_error": "In our tests on 28 metals, its plasma frequencies missed the measured ones by 13% in the median and were mostly too high, most of all in the magnets Fe and FeSn, at 1.7 and 2.6 times the measured."}, "notes": ["BoltzTraP2 interpolated the bands from 146 irreducible k-points. The sums over the Fermi surface are at 300 K, without spin–orbit coupling, averaged over magnetic domains. The plasma frequency is Drude's, unscreened. All electrons are taken to have one mean free path λ, which isn't calculated. Correlations that make electrons heavier are left out.", "These are the figures of the magnetic order that is given, and can change much with that order.", "The remaining notes are on the crystal's structure and ground state.", "r²SCAN can make the volume of a compound of divalent Eu 5% too small."], "caution": "Some of these results are doubtful; see the notes after them.", "values": {"plasma_frequency_eV": 0.77, "rms_fermi_velocity_1e5_m_per_s": 1.21, "resistivity_times_mean_free_path_1e-16_ohm_m2": 107, "spin_polarisation_of_current_percent": 86}, "structure": {"cell": {"a": 11.958}, "sites": [["Cs", "8c", 0.25, 0.25, 0.25], ["Li", "4a", 0, 0, 0], ["Eu", "4b", 0.5, 0.5, 0.5], ["I", "24e", 0.243, 0, 0]], "relaxed_in": "r²SCAN+rVV10", "starting_structure": "a guess, made by putting other elements into another crystal's structure, and relaxing or resizing it with learned potentials"}, "ground_state": {"method": "r²SCAN+rVV10", "program": "dft", "energy_above_hull_meV_per_atom": 13, "magnetic_order": "ferromagnetic"}, "notes_on_the_results": {"notes": ["The mean plasma frequency is 0.74 eV for the majority spin and 0.20 eV for the minority spin, which add in squares. In these sums the two spins have 0.60 and 0.06 states per eV and atom, with root-mean-square velocities of 1.22 and 1.10 × 10⁵ m/s. With one relaxation time, the current's spin polarisation is 86%, in favour of the majority spin.", "r²SCAN+rVV10 puts europium's filled 4f states too high, so the real crystal may be a semiconductor, with no Fermi surface.", "The remaining notes are on the crystal's structure and ground state.", "A distortion to a lower symmetry strains the crystal by up to 1.5%, which is averaged out in the structure that is given.", "r²SCAN puts europium's filled 4f states too high, which often closes a gap, and then makes its magnetic order unreliable. In that functional the crystal's electrons nearly fill whole bands, so the real one may well be a semiconductor.", "r²SCAN+rVV10 can choose the wrong magnetic order in a metal."]}, "run_times": {"this_property": ["r²SCAN+rVV10 single point with band energies, 5 runs (10 atoms, 6×6×6 k-mesh, spin-polarised): from 21 s (bands at 32 k-points) to 57 s (bands at 65 k-points) on 16 vCPUs (Intel Xeon), summing to 3.4 min.", "BoltzTraP2, band interpolation and Boltzmann transport, 3 runs (10 atoms, 13 bands): from 4 s (32 irreducible k-points) to 5 s (146 irreducible k-points) on 4 vCPUs (AMD EPYC), summing to 14 s.", "Together these used 56 vCPU-minutes."]}}